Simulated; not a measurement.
{"formula": "Pt3Al5Si", "space_group": "C2/c", "property": "Bader charges", "method": {"name": "r²SCAN, with Bader's analysis of the density", "program": "our DFT code", "known_error": "In our tests on over 100 crystals, our DFT code's and VASP's mean charges of an element differed by 0.01 e in the median, and by about 0.3 e at most, in perchlorates, where our DFT code's match a calculation with all the electrons."}, "notes": ["Sites are numbered by element in the order of the structure's list, and are given only where an element's atoms differ by 0.05 e or more.", "A Bader charge is not an oxidation state: in a salt it's usually smaller, and in an alloy it also counts how the atoms share the space.", "Our own script averages the atoms' charges, and gives any maximum of the density on a bond between two like atoms of a non-metal or metalloid to those atoms.", "Electrons between the atoms, as in an electride, count as an atom's unless the density has a maximum there.", "The values leave out spin–orbit coupling."], "structure": {"cell": {"a": 13.103, "b": 5.884, "c": 8.29, "beta": 108.54}, "sites": [["Pt", "4a", 0, 0, 0], ["Pt", "8f", 0.1618, 0.4939, 0.3309], ["Al", "4e", 0, 0.753, 0.25], ["Al", "8f", 0.1672, 0.25, 0.5843], ["Al", "8f", 0.1689, 0.2463, 0.0836], ["Si", "4e", 0, 0.2387, 0.25]], "relaxed_in": "r²SCAN", "starting_structure": "a guess, made by putting other elements into another crystal's structure, and relaxing or resizing it with learned potentials"}, "values": {"mean_charges_e": {"Pt": -3.59, "Al": 2.01, "Si": 0.7}, "charges_of_unlike_sites_e": {"Pt1": -3.38, "Pt2": -3.7}, "mean_basin_volumes_Å3": {"Pt": 34.8, "Al": 6.6, "Si": 14.2}}, "ground_state": {"method": "r²SCAN", "program": "our DFT code", "energy_above_hull_meV_per_atom": 10, "magnetic_order": "none"}, "run_times": {"this_property": ["Our DFT code, r²SCAN single point with Bader charges (18 atoms, 288 k-points): 24 s on 16 vCPUs (AMD EPYC)."]}}